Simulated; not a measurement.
{"formula": "Ba7Al4Sn9", "space_group": "Fmm2", "property": "orbital make-up of the electronic states", "method": {"name": "r²SCAN, with Löwdin's projections of the states", "program": "our DFT code", "known_error": "In our tests on 61 crystals, our DFT code and VASP agreed within 0.05 eV on a centre and 1 point on a share nine times in ten, but another choice of orbitals often changes a share by 10 to 60% of itself, and typically moves a centre by 0.1 eV, or by 0.3 for an early metal's d and 0.7 for a metal's p."}, "notes": ["Our DFT code projects the states on free atoms' orbitals, made orthogonal by Löwdin's method, and our own script averages over energy, so counts and shares are approximate.", "A shell's centre is the mean energy of the middle 80% of its filled states, over all its element's atoms, and its marks are the means around their 10% and 90% points. Its count includes its share of the bonds, so a formally empty shell has one too.", "Energies are from the Fermi level, and states are counted down to −17 eV. A shell may have gaps between its marks, so its centre is a mean and needn't be a level. Weight in a distant band can pull a mark far out, and the centre too.", "Densities of states are of both spins, and are converged to about 5%, except beside narrow peaks and in dips. Those at the Fermi level are averaged over about 0.1 eV, so beside a steep edge they take in its tail.", "The rest of the states lies in shells that aren't named, such as most elements' outer s, or in no orbital, as between the atoms. Most metals' empty p shells aren't projected on, so their neighbours' counts and shares take in part of that weight.", "The empty d shell of Ba is projected on for the shares, and not for the counts.", "The d shell of Ba is wide enough to take in part of the neighbours' states, so its weight at the Fermi level can be too high.", "These states are calculated without spin–orbit coupling, which would split Ba 5p and Sn 5p."], "structure": {"cell": {"a": 10.708, "b": 27.691, "c": 9.283}, "sites": [["Ba", "4a", 0, 0, 0], ["Ba", "8b", 0.25, 0.25, 0.0973], ["Ba", "16e", 0.2265, 0.1038, 0.3532], ["Al", "8c", 0, 0.0584, 0.6417], ["Al", "8c", 0, 0.2008, 0.8581], ["Sn", "4a", 0, 0, 0.3922], ["Sn", "8c", 0, 0.1404, 0.0788], ["Sn", "8c", 0, 0.1538, 0.6136], ["Sn", "8c", 0, 0.2035, 0.338], ["Sn", "8d", 0.2038, 0, 0.6345]], "relaxed_in": "r²SCAN", "starting_structure": "a guess, made by putting other elements into another crystal's structure, and relaxing or resizing it with learned potentials"}, "values": {"filled_shells": {"Ba 5p": {"electrons_per_atom": 6.0, "centre_eV": -14.14, "lower_mark_eV": -14.3, "upper_mark_eV": -14.0}, "Al 3p": {"electrons_per_atom": 2.4, "centre_eV": -3.25, "lower_mark_eV": -8.5, "upper_mark_eV": -1.0}, "Sn 5s": {"electrons_per_atom": 1.5, "centre_eV": -7.33, "lower_mark_eV": -9.3, "upper_mark_eV": -3.5}, "Sn 5p": {"electrons_per_atom": 3.3, "centre_eV": -2.23, "lower_mark_eV": -5.9, "upper_mark_eV": -0.8}}, "states_at_the_fermi_level_per_eV_per_atom": 0.4, "mean_states_per_eV_per_atom_in_ranges_from_the_fermi_level": {"−1.5 to 0 eV": 0.47, "−0.3 to 0 eV": 0.29, "0 to 0.3 eV": 0.31, "0 to 1.5 eV": 0.48}, "shares_at_the_fermi_level_percent": {"Ba 5d": 46, "Sn 5p": 30, "Al 3p": 11, "Sn 5s": 5, "the rest": 8}, "states_at_the_fermi_level_per_eV_per_atom_of_its_element": {"Ba 5d": 0.53, "Al 3p": 0.23, "Sn 5s": 0.043, "Sn 5p": 0.26}}, "ground_state": {"method": "r²SCAN", "program": "our DFT code", "energy_above_hull_meV_per_atom": 9, "magnetic_order": "none"}, "notes_on_the_results": {"notes": ["Within 1.5 eV of the Fermi level the density of states, per eV and atom and averaged over about 0.1 eV, is highest (1.02) at the lower end of that range. Within 1.5 eV of the Fermi level it is lowest (0.22) at −0.30 eV."]}, "run_times": {"this_property": ["Our DFT code, r²SCAN single point with density of states, 2 runs (20 atoms, 6×6×6 k-mesh, 10×10×10 k-mesh for the density of states): 3.5 to 8.7 min each on 16 vCPUs.", "Of these, the runs added for the analysis of the shells (methods run: r²SCAN) used 2.3 vCPU-hours.", "Of these, the runs added for the analysis of the Fermi level (methods run: r²SCAN) used 55 vCPU-minutes.", "A calculation may also rest on runs that weren't added for it."]}}